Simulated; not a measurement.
{"formula": "Li5TcN4", "space_group": "Pmmn", "property": "band gap", "method": {"name": "HSE06, without phonons or spin–orbit coupling, but for the values that name the coupling", "program": "dft", "known_error": "In our tests on 150 semiconductors to which it gave 1 to 4 eV, HSE06 missed the measured gap by 0.3 eV on average, and was up to about 1 eV too narrow in ionic ones."}, "structure": {"origin_choice": 2, "cell": {"a": 6.568, "b": 6.653, "c": 4.857}, "sites": [["Li", "2a", 0.25, 0.25, 0.1967], ["Li", "8g", 0.0116, 0.5504, 0.2551], ["Tc", "2b", 0.25, 0.75, 0.7774], ["N", "4e", 0.25, 0.522, 0.9803], ["N", "4f", 0.5205, 0.25, 0.4256]], "relaxed_in": "r²SCAN", "starting_structure": "a guess, made by putting other elements into another crystal's structure, and relaxing or resizing it with learned potentials"}, "values": {"band_gap_eV": 3.34, "gap_type": "direct", "valence_top_at": "Γ", "conduction_bottom_at": "Γ", "least_direct_gap_eV": 3.34, "band_gap_with_spin_orbit_eV": 3.34}, "ground_state": {"method": "r²SCAN", "program": "dft", "energy_above_hull_meV_per_atom": 0, "band_gap_eV": 2.61, "magnetic_order": "none"}, "notes_on_the_results": {"notes": ["Spin–orbit coupling doesn't change the gap in r²SCAN on this structure, and so is taken not to change HSE06's."]}, "run_times": {"this_property": ["HSE06 single point with band energies (20 atoms, 54 k-points, bands at 7 k-points): 15 s on 16 vCPUs (AMD EPYC).", "r²SCAN+SOC single point with band energies (20 atoms, 48 k-points, with a search for the band edges over many further k-points): 14 s on 16 vCPUs (Intel Xeon).", "Together these used 7.7 vCPU-minutes.", "Of these, the runs added for a study of the band edges with spin–orbit coupling (methods run: r²SCAN+SOC) used 3.7 vCPU-minutes.", "A calculation may also rest on runs that weren't added for it."]}}